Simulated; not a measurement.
{"formula": "LaRh2O5", "space_group": "Pnma", "property": "Bader charges", "method": {"name": "r²SCAN, with Bader's analysis of the density", "program": "our DFT code", "known_error": "In our tests on over 100 crystals, our DFT code's and VASP's mean charges of an element differed by 0.01 e in the median, and by about 0.3 e at most, in perchlorates, where our DFT code's match a calculation with all the electrons."}, "notes": ["Sites are numbered by element in the order of the structure's list, and are given only where an element's atoms differ by 0.05 e or more.", "A Bader charge is not an oxidation state: in a salt it's usually smaller, and in an alloy it also counts how the atoms share the space.", "Our own script averages the atoms' charges, and gives any maximum of the density on a bond between two like atoms of a non-metal or metalloid to those atoms.", "Electrons between the atoms, as in an electride, count as an atom's unless the density has a maximum there.", "The remaining notes are on the crystal's structure and ground state.", "Without a U, r²SCAN can turn an insulating oxide or halide with moments into a metal.", "r²SCAN can give a metal moments that are too large, or that the real one lacks, and can choose the wrong order."], "structure": {"cell": {"a": 7.276, "b": 10.053, "c": 5.139}, "sites": [["La", "4c", 0.2378, 0.25, 0.1787], ["Rh", "8d", 0.0791, 0.5586, 0.252], ["O", "4c", 0.3893, 0.25, 0.6051], ["O", "8d", 0.0221, 0.1168, 0.409], ["O", "8d", 0.1677, 0.0455, 0.9232]], "relaxed_in": "r²SCAN", "starting_structure": "a guess, made by putting other elements into another crystal's structure, and relaxing or resizing it with learned potentials"}, "values": {"mean_charges_e": {"La": 2.18, "Rh": 1.48, "O": -1.03}, "charges_of_unlike_sites_e": {"O1": -1.08, "O2": -1.02, "O3": -1.01}, "mean_basin_volumes_Å3": {"La": 16.8, "Rh": 11.4, "O": 10.9}}, "ground_state": {"method": "r²SCAN", "program": "our DFT code", "energy_above_hull_meV_per_atom": 4, "magnetic_order": "ferromagnetic"}, "run_times": {"this_property": ["Our DFT code, r²SCAN single point with Bader charges (32 atoms, 256 k-points, spin-polarised): 1.7 min on 16 vCPUs (Intel Xeon)."]}}